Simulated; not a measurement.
{"formula": "RaMoN3", "space_group": "C2/m", "property": "orbital make-up of the electronic states", "method": {"name": "r²SCAN, with Löwdin's projections of the states", "program": "our DFT code", "known_error": "In our tests on 61 crystals, our DFT code and VASP agreed within 0.05 eV on a centre and 1 point on a share nine times in ten, but another choice of orbitals often changes a share by 10 to 60% of itself, and typically moves a centre by 0.1 eV, or by 0.3 for an early metal's d and 0.7 for a metal's p."}, "notes": ["Our DFT code projects the states on free atoms' orbitals, made orthogonal by Löwdin's method, and our own script averages over energy, so counts and shares are approximate.", "A shell's centre is the mean energy of the middle 80% of its filled states, over all its element's atoms, and its marks are the means around their 10% and 90% points. Its count includes its share of the bonds, so a formally empty shell has one too.", "What a shell has below the lowest energy that is counted, as in the 2s bands of N, O and F, is left out, so its count can be short.", "Energies are from the valence-band top, and states are counted down to −12 eV. A shell may have gaps between its marks, so its centre is a mean and needn't be a level. Weight in a distant band can pull a mark far out, and the centre too.", "The shares of the highest filled and the lowest empty state are means over any states that are degenerate with them. Those within 0.3 eV can differ, since a flatter band nearby can outweigh that state.", "The rest of the states lies in shells that aren't named, such as most elements' outer s, or in no orbital, as between the atoms. Most metals' empty p shells aren't projected on, so their neighbours' counts and shares take in part of that weight.", "The empty d shell of Ra is projected on for the shares, and not for the counts.", "The d shell of Ra is wide enough to take in part of the neighbours' states, so its weight in the filled states can be too high.", "The values leave out spin–orbit coupling.", "The remaining notes are on the crystal's structure and ground state.", "Nearly all the compounds of Ra from which the hull is built are copies of like elements' compounds, so a missing competing phase is likelier than usual."], "values": {"filled_shells": {"Mo 4d": {"electrons_per_atom": 4.0, "centre_eV": -4.31, "lower_mark_eV": -7.0, "upper_mark_eV": -1.7}, "N 2p": {"electrons_per_atom": 4.0, "centre_eV": -3.62, "lower_mark_eV": -6.8, "upper_mark_eV": -0.8}}, "shares_within_0.3_eV_of_the_valence_band_top_percent": {"N 2p": 77, "Mo 4d": 13, "Ra 6d": 5, "the rest": 5}, "shares_within_0.3_eV_of_the_conduction_band_bottom_percent": {"Mo 4d": 77, "N 2p": 18, "Ra 6d": 2, "the rest": 2}, "shares_of_the_highest_filled_state_percent": {"N 2p": 86, "Mo 4d": 5, "Ra 6d": 4, "the rest": 6}, "shares_of_the_lowest_empty_state_percent": {"Mo 4d": 80, "N 2p": 17, "Ra 6d": 2, "the rest": 1}}, "structure": {"cell": {"a": 13.611, "b": 3.954, "c": 6.719, "beta": 105.02}, "sites": [["Ra", "4i", 0.1036, 0, 0.3184], ["Mo", "4i", 0.3376, 0, 0.1164], ["N", "4i", 0.1883, 0, 0.9814], ["N", "4i", 0.3525, 0, 0.3856], ["N", "4i", 0.4698, 0, 0.0621]], "relaxed_in": "r²SCAN", "starting_structure": "a guess, made by putting other elements into another crystal's structure, with its cell estimated from like compounds, by learned potentials and a fit to DFT's volumes"}, "ground_state": {"method": "r²SCAN", "program": "our DFT code", "energy_above_hull_meV_per_atom": 37, "magnetic_order": "none"}, "notes_on_the_results": {"notes": ["The remaining notes are on the crystal's structure and ground state.", "At its size, the gap in r²SCAN is typically 20 to 40% too narrow, by our tests, and can be under half the real one."]}, "run_times": {"this_property": ["Our DFT code, r²SCAN single point with density of states, 2 runs (10 atoms, 320 k-points, 2,025-point k-mesh for the density of states): 60 to 88 s each on 16 vCPUs (Intel Xeon).", "Of these, the runs added for the analysis of the shells (methods run: r²SCAN) used 23 vCPU-minutes.", "Of these, the runs added for the analysis of the band edges (methods run: r²SCAN) used 16 vCPU-minutes.", "A calculation may also rest on runs that weren't added for it."]}}